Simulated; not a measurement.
{"formula": "Fr3PaTe8", "space_group": "I-42m", "property": "electric field gradients and quadrupole couplings", "method": {"name": "r²SCAN+rVV10", "program": "dft", "known_error": "In our tests on 74 crystals, 83 quadrupole couplings of various elements lay typically 10% from the measured ones, and within 25% four times in five, though small ones can be far off."}, "notes": ["The gradients are for atoms at rest. Vzz is the tensor's principal value of largest size. A site's number counts its element's sites in the structure's order. The gradients are calculated with harder PAW data than usual, which can change the gradients at elements other than Pa by about a tenth.", "Spin–orbit coupling is left out, which can move the gradients at and beside Pa and Te. In our tests it moved some heavy elements' by next to nothing, and Bi's in Bi₂Se₃ by over half.", "The remaining notes are on the crystal's structure and ground state.", "Nearly all the compounds of Fr from which the hull is built are copies of like elements' compounds, so a missing competing phase is likelier than usual.", "Few compounds of Pa have been made, so a missing competing phase is likelier than usual.", "Without spin–orbit coupling, a narrow gap in r²SCAN+rVV10 of a compound of Sb, Te, Hg or Tl can be too wide as well as too narrow.", "With spin–orbit coupling a gap in r²SCAN+rVV10 is usually too narrow, so it needn't be nearer the real one than the gap without."], "values": {"sites": {"Fr1": {"Vzz_1e21_V_per_m2": 14.9, "asymmetry": 0.0}, "Fr2": {"Vzz_1e21_V_per_m2": 13.6, "asymmetry": 0.0}, "Pa": {"Vzz_1e21_V_per_m2": -14.7, "asymmetry": 0.0, "Vzz_axis": "along c"}, "Te1": {"Vzz_1e21_V_per_m2": 67.5, "asymmetry": 0.37}, "Te2": {"Vzz_1e21_V_per_m2": 84.2, "asymmetry": 0.21}}}, "structure": {"cell": {"a": 9.883, "c": 11.13}, "sites": [["Fr", "2a", 0, 0, 0], ["Fr", "4d", 0, 0.5, 0.25], ["Pa", "2b", 0, 0, 0.5], ["Te", "8i", 0.1365, 0.1365, 0.2868], ["Te", "8i", 0.2228, 0.2228, 0.5094]], "relaxed_in": "r²SCAN+rVV10", "starting_structure": "a guess, made by putting other elements into another crystal's structure, with its cell estimated from like compounds, by learned potentials and a fit to DFT's volumes"}, "ground_state": {"method": "r²SCAN+rVV10", "program": "dft", "energy_above_hull_meV_per_atom": 3, "magnetic_order": "none"}, "run_times": {"this_property": ["r²SCAN+rVV10 single point with electric field gradients (12 atoms, 72 k-points, 800 eV cutoff): 73 s on 16 vCPUs (Intel Xeon)."]}}